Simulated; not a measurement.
{"material": "P6₃/mmc MoSe₂(0001) on F-43m BP(111)B", "family": "junctions of semiconductors and insulators", "design": {"substrate": "BP", "film": "MoSe2", "fit": 1}, "method": "One abrupt interface between two stoichiometric slabs in vacuum, at 0 K, with the film strained to the substrate. Indices are on the axes of each space group's standard setting. Each crystal was relaxed beforehand in r²SCAN+rVV10 in VASP. The learned potential PET-MAD ranked its faces and endings, and with D3 chose the arrangement, and but for magnetic metals and some other magnets set the film's thinning and inner displacements and each slab's far face, which DFT holds as they are. r²SCAN+rVV10 in our DFT code (PAW, 480 eV, dipole correction) relaxed up to 6 Å on each side of the interface, and the same atoms of each slab alone, for up to three pairs of endings. The values are those of the pair with the highest work of separation less the cost of its two cuts, which is the potential's less what the bare slabs gain in DFT. Band edges are those of the unstrained bulk crystals in HSE06, plus any spin–orbit shift from r²SCAN in VASP, lined up by the atoms' potentials in each slab's middle, and followed to the interface along any field there.", "check_against_measurements": {"summary": "The valence offsets were compared with published measurements on 103 pairs, whatever face was measured, and the conduction offsets on 40, many of them derived from measured gaps. They were 0.91 and 0.93 eV off (root mean square). Half of the valence offsets were within 0.38 eV, but 19 missed by over 1 eV, and the worst by 3.9 eV. Sorted afterwards, those with a face that is said to be made neutral by a partly filled plane, or with a warning of a field, did no better than predicting no change, and those with a gap of over 6 eV were about 1.2 eV off. The work and the dipole are unchecked. About a fifth of the library was added after this comparison: most of its magnets, ordered alloys and semimetals, every crystal of over 24 atoms, and those with Pr, Nd or a noble gas.", "properties": {"valence offset": {"bar": "missed, with a mean error in a change of 0.92 eV, against a bar of 0.35 and 1.76 for predicting no change", "least_change_taken_as_resolved": "0.95 eV"}, "conduction offset": {"bar": "missed, with a mean error in a change of 0.70 eV, against a bar of 0.35 and 1.42 for predicting no change", "least_change_taken_as_resolved": "0.95 eV"}}}, "known_limit": "Our DFT code often warns that a k-mesh, which is shifted off Γ, lacks the crystal's symmetry. For 107 bulk crystals with that warning, the HSE06 gaps were within 0.1 eV of VASP's. Its effect on the slabs is untested.", "warnings": ["Nothing tests how far the two crystals would react in time, or whether this interface could be grown. Other faces, endings or oxygen contents can give very different values."], "caution": "Some of these results are doubtful; see the notes after them.", "substrate": {"formula": "BP", "space_group": "F-43m", "lattice_lengths_A": [4.527, 4.527, 4.527], "face": "(111)B", "cells_in_the_ending": 4, "outer_planes_before_relaxing": "P₃, B₄ at 0.7 Å, P₄ at 2.6 Å", "on_the_relaxed_bare_face": "each element's outermost atom lies at a depth of 0.0 Å for P and 0.8 Å for B", "hse06_gap_eV": 1.95, "r2scan_rvv10_gap_without_spin_orbit_coupling_eV": 1.38, "spin_orbit_coupling_included": false, "bare_ionisation_energy_eV": 6.45, "bare_electron_affinity_eV": 4.5}, "film": {"formula": "MoSe2", "space_group": "P6_3/mmc", "lattice_lengths_A": [3.31, 3.31, 13.126], "face": "(0001)", "cells_in_the_ending": 1, "outer_planes_before_relaxing": "Se, Mo at 1.7 Å", "on_the_relaxed_bare_face": "each element's outermost atom lies at a depth of 0.0 Å for Se and 1.7 Å for Mo", "note": "The lattice lengths are the unstrained crystal's, and the bare levels the strained film's.", "hse06_gap_eV": 1.4, "r2scan_rvv10_gap_without_spin_orbit_coupling_eV": 1.0, "spin_orbit_coupling_included": true, "bare_ionisation_energy_eV": 5.25, "bare_electron_affinity_eV": 3.84}, "fit": "4 cells of MoSe₂(0001) on 4 of BP(111)B, with [1-210] along [10-1], in 35.5 Å² and 120 atoms; the film is strained by −3.3% and −3.3% in the plane and +2.1% along its normal", "values": {"valence_offset_eV": 0.62, "conduction_offset_eV": 0.07, "work_of_separation_J_per_m2": 0.47, "shortest_distance_across_A": 3.41, "interface_dipole_eV": -0.58, "alignment": "between types I and II, as the two conduction edges are nearly level"}, "standard_errors": {}, "definitions": {"valence_offset_eV": "The film's valence edge less the substrate's.", "conduction_offset_eV": "The film's conduction edge less the substrate's.", "work_of_separation_J_per_m2": "The energy to part the interface into two relaxed slabs, with the film still strained.", "shortest_distance_across_A": "The shortest distance between an atom of the substrate and one of the film.", "interface_dipole_eV": "How far joining raises the film's levels against the substrate's, from where a common vacuum level puts them."}, "search": ["the learned potential PET-MAD, with D3's dispersion, relaxed 32 placings of 2 pairs of endings, and has a work of separation of 0.47 J/m² for this one", "BP(111)B is made neutral by a partly filled outer plane, and ends, before relaxing and in 4 cells of its face, in P₃, B₄ at 0.7 Å, P₄ at 2.6 Å", "MoSe₂ ends, before relaxing and in one cell of its face, in Se, Mo at 1.7 Å"], "other_endings": ["in the same DFT with BP ending in B, P₄ at 2.0 Å, B₄ at 2.6 Å, which ranks 0.42 J/m² behind: valence offset −0.29 eV, conduction offset −0.83 eV, dipole −0.76 eV and work of separation 0.07 J/m², with a bare ionisation energy of 5.72 eV for BP and Se–B nearest across (its joined cell's furthest atom, of Se, moved 0.14 Å; less sure, for a field in a slab, next to no gap in the joined cell, states deep in a bare slab's gap and a rearranged bare slab)"], "bonding": "shortest distance across 3.41 Å (Se–P, the film's atom first); contacts within 1.17 times their covalent radii and 0.7 Å of both atoms' shortest: none", "structure": {"cell_A": [[6.402, 0.0, 0.0], [-3.201, 5.544, 0.0], [0.0, 0.0, 64.0]], "symbols": "P B B B B P P P P B B B B P P P P B B B B P P P P B B B B P P P P B B B B P P P P B B B B P P P P B B B B P P P P B B B B P P P P B B B B P P P Se Mo Se Se Mo Se Se Mo Se Se Mo Se Se Mo Se Se Mo Se Se Mo Se Se Mo Se Se Mo Se Se Mo Se Se Mo Se Se Mo Se Se Mo Se Se Mo Se Se Mo Se Se Mo Se", "substrate_atoms": 72, "positions_from_the_learned_potential_A": [[1.61, 4.65, 7.33], [0.18, 3.83, 8.73], [1.6, 0.95, 9.02], [3.06, 3.82, 8.72], [4.8, 0.76, 8.73], [3.23, 1.89, 9.22], [1.62, 4.65, 9.72], [-0.01, 1.89, 9.21], [-1.59, 4.64, 9.2], [1.6, 4.63, 11.57], [3.2, 1.88, 11.32], [-1.62, 4.62, 11.28], [-0.01, 1.88, 11.32], [-1.61, 2.8, 11.98], [0.02, 0.03, 12.02], [1.6, 2.77, 12.03], [3.17, 0.03, 12.0], [0.0, 0.0, 13.98], [4.8, 2.77, 13.98], [3.2, 0.0, 13.98], [1.6, 2.77, 13.98], [0.0, 3.7, 14.63], [1.6, 0.92, 14.63], [3.2, 3.7, 14.63], [4.8, 0.92, 14.63], [1.6, 0.92, 16.59], [-0.0, 3.7, 16.59], [4.8, 0.92, 16.59], [3.2, 3.7, 16.59], [1.6, 4.62, 17.24], [3.2, 1.85, 17.24], [-1.6, 4.62, 17.24], [0.0, 1.85, 17.24], [3.2, 1.85, 19.2], [1.6, 4.62, 19.2], [-0.0, 1.85, 19.2], [-1.6, 4.62, 19.2], [0.0, 0.0, 19.86], [4.8, 2.77, 19.86], [3.2, 0.0, 19.86], [1.6, 2.77, 19.86], [-1.6, 2.77, 21.82], [-0.0, 0.0, 21.82], [1.6, 2.77, 21.82], [3.2, 0.0, 21.82], [1.6, 0.92, 22.47], [-0.0, 3.7, 22.47], [4.8, 0.92, 22.47], [3.2, 3.7, 22.47], [0.0, 3.7, 24.43], [1.6, 0.92, 24.43], [3.2, 3.7, 24.43], [4.8, 0.92, 24.43], [3.2, 1.85, 25.08], [1.6, 4.62, 25.08], [-0.0, 1.85, 25.08], [-1.6, 4.62, 25.08], [1.6, 4.62, 27.07], [3.2, 1.85, 26.98], [-1.61, 4.62, 27.07], [-0.0, 1.84, 27.07], [4.78, 2.76, 27.7], [3.2, 5.54, 27.72], [1.61, 2.76, 27.7], [3.2, 0.02, 27.7], [3.19, 5.54, 29.66], [4.3, 2.48, 29.57], [3.19, 0.57, 29.57], [2.09, 2.48, 29.57], [1.55, 0.89, 30.47], [3.19, 3.74, 30.47], [4.84, 0.89, 30.47], [4.74, 0.88, 56.67], [4.74, 2.72, 54.97], [4.74, 0.88, 53.29], [4.74, 2.73, 49.99], [4.74, 0.88, 48.29], [4.74, 2.73, 46.6], [4.74, 0.88, 43.29], [4.74, 2.72, 41.6], [4.74, 0.88, 39.9], [3.18, 1.83, 36.7], [-0.02, 5.53, 35.01], [3.18, 1.83, 33.32], [-0.06, 3.65, 56.67], [-0.06, 5.5, 54.97], [-0.06, 3.65, 53.29], [-0.06, 5.5, 49.99], [-0.06, 3.65, 48.29], [-0.06, 5.5, 46.6], [-0.06, 3.65, 43.29], [-0.06, 5.5, 41.6], [-0.06, 3.65, 39.9], [-1.62, 4.6, 36.69], [4.78, 2.75, 35.01], [-1.61, 4.6, 33.31], [1.54, 0.88, 56.67], [1.54, 2.72, 54.97], [1.54, 0.88, 53.29], [1.54, 2.73, 49.99], [1.54, 0.88, 48.29], [1.54, 2.73, 46.6], [1.54, 0.88, 43.29], [1.54, 2.72, 41.6], [1.54, 0.88, 39.9], [-0.02, 1.82, 36.69], [3.18, 5.53, 34.99], [-0.02, 1.84, 33.31], [3.14, 3.65, 56.67], [3.14, 5.5, 54.97], [3.14, 3.65, 53.29], [3.14, 5.5, 49.99], [3.14, 3.65, 48.29], [3.14, 5.5, 46.6], [3.14, 3.65, 43.29], [3.14, 5.5, 41.6], [3.14, 3.65, 39.9], [1.59, 4.61, 36.69], [1.58, 2.75, 35.01], [1.57, 4.6, 33.31]], "relaxed_positions_A": [[1.61, 4.65, 7.33], [0.18, 3.83, 8.73], [1.6, 0.95, 9.02], [3.06, 3.82, 8.72], [4.8, 0.76, 8.73], [3.23, 1.89, 9.22], [1.62, 4.65, 9.72], [-0.01, 1.89, 9.21], [-1.59, 4.64, 9.2], [1.6, 4.63, 11.57], [3.2, 1.88, 11.32], [-1.62, 4.62, 11.28], [-0.01, 1.88, 11.32], [-1.61, 2.8, 11.98], [0.02, 0.03, 12.02], [1.6, 2.77, 12.03], [3.17, 0.03, 12.0], [0.0, 0.0, 13.98], [4.8, 2.77, 13.98], [3.2, 0.0, 13.98], [1.6, 2.77, 13.98], [0.0, 3.7, 14.63], [1.6, 0.92, 14.63], [3.2, 3.7, 14.63], [4.8, 0.92, 14.63], [1.6, 0.92, 16.59], [0.0, 3.7, 16.59], [4.8, 0.92, 16.59], [3.2, 3.7, 16.59], [1.6, 4.62, 17.24], [3.2, 1.85, 17.24], [-1.6, 4.62, 17.24], [0.0, 1.85, 17.24], [3.2, 1.85, 19.2], [1.6, 4.62, 19.2], [0.0, 1.85, 19.2], [-1.6, 4.62, 19.2], [0.0, 0.0, 19.86], [4.8, 2.77, 19.86], [3.2, 0.0, 19.86], [1.6, 2.77, 19.86], [-1.6, 2.77, 21.82], [0.0, 0.0, 21.82], [1.6, 2.77, 21.82], [3.2, 0.0, 21.82], [1.6, 0.92, 22.47], [0.0, 3.7, 22.47], [4.8, 0.92, 22.47], [3.2, 3.7, 22.47], [0.0, 3.7, 24.43], [1.6, 0.92, 24.43], [3.2, 3.7, 24.43], [4.8, 0.92, 24.43], [3.2, 1.85, 25.08], [1.6, 4.62, 25.08], [0.0, 1.85, 25.08], [-1.6, 4.62, 25.08], [1.6, 4.62, 27.06], [3.2, 1.85, 27.03], [-1.6, 4.62, 27.06], [-0.0, 1.85, 27.06], [4.8, 2.77, 27.71], [3.2, 5.54, 27.7], [1.6, 2.77, 27.71], [3.2, -0.0, 27.71], [3.2, 5.54, 29.62], [4.38, 2.53, 29.59], [3.2, 0.48, 29.59], [2.02, 2.53, 29.59], [1.55, 0.89, 30.42], [3.2, 3.75, 30.42], [4.85, 0.9, 30.42], [4.76, 0.89, 56.82], [4.76, 2.74, 55.12], [4.76, 0.89, 53.44], [4.76, 2.74, 50.14], [4.76, 0.89, 48.44], [4.76, 2.74, 46.75], [4.76, 0.89, 43.44], [4.76, 2.74, 41.75], [4.76, 0.89, 40.05], [3.19, 1.84, 36.7], [-0.02, 5.54, 35.0], [3.19, 1.84, 33.29], [-0.04, 3.66, 56.82], [-0.04, 5.51, 55.12], [-0.04, 3.66, 53.44], [-0.04, 5.51, 50.14], [-0.04, 3.66, 48.44], [-0.04, 5.51, 46.75], [-0.04, 3.66, 43.44], [-0.04, 5.51, 41.75], [-0.04, 3.66, 40.05], [-1.62, 4.61, 36.69], [4.78, 2.76, 35.0], [-1.61, 4.6, 33.31], [1.56, 0.89, 56.82], [1.56, 2.74, 55.12], [1.56, 0.89, 53.44], [1.56, 2.74, 50.14], [1.56, 0.89, 48.44], [1.56, 2.74, 46.75], [1.56, 0.89, 43.44], [1.56, 2.74, 41.75], [1.56, 0.89, 40.05], [-0.02, 1.83, 36.69], [3.18, 5.53, 34.99], [-0.02, 1.84, 33.31], [3.16, 3.66, 56.82], [3.16, 5.51, 55.12], [3.16, 3.66, 53.44], [3.16, 5.51, 50.14], [3.16, 3.66, 48.44], [3.16, 5.51, 46.75], [3.16, 3.66, 43.44], [3.16, 5.51, 41.75], [3.16, 3.66, 40.05], [1.59, 4.61, 36.69], [1.59, 2.76, 35.0], [1.58, 4.6, 33.31]], "largest_force_eV_per_A": 0.071}, "notes_on_the_results": {"warnings": ["Alone, the slab of BP has states deep in its gap, as a face that isn't fully reconstructed does. Its bare levels, the dipole and the work may therefore be far from a real surface's, and so may the line-up where the crystals hardly bond.", "The joined cell has rearranged, moving an atom of Se in MoSe₂ by 1.8 Å, and another search could end elsewhere.", "Alone, the slab of MoSe₂ has rearranged, moving an atom of Mo by 1.8 Å, much as in the joined cell. Its bare levels are that slab's, and the work is measured against it."]}, "run_times": ["structure search with the learned potential PET-MAD and D3 (120 atoms): 256 s on 16 vCPUs (Intel Xeon).", "r²SCAN+rVV10 potentials and edges of a bulk crystal in our DFT code, 2 runs (2 to 6 atoms): 5 to 6 s each on 16 vCPUs (AMD EPYC, Intel Xeon).", "HSE06 band edges of a bulk crystal in our DFT code, 2 runs (2 to 6 atoms): 7 to 9 s each on 16 vCPUs (AMD EPYC, Intel Xeon).", "r²SCAN+rVV10 relaxation of a slab in our DFT code, 5 runs (48 to 120 atoms): 77 to 2,361 s each on 16 vCPUs (AMD EPYC, Intel Xeon).", "r²SCAN+rVV10 single point of a slab in our DFT code, 5 runs (48 to 120 atoms): 20 to 284 s each on 16 vCPUs (AMD EPYC, Intel Xeon)."]}